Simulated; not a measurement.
{"reaction": "WCl5 + SiF(OSiH3)3 → WCl4F + SiCl(OSiH3)3", "site": "SiF(OSiH3)3 stands for a fluoride. The surface is silica.", "what": "Exchange. It breaks W–Cl and Si–F, and makes W–F and Si–Cl.", "about": "In area-selective deposition, unwanted growth often starts at a few sites or flaws of the surface that should stay bare. This is one first reaction at such a site, of a precursor, a fragment of one, an inhibitor, a co-reactant or a by-product. The second reactant is a small molecule that stands for one site of a surface, and its other groups only cap the bonds that would go on into the solid. It's free in the gas, so it lacks the solid's stiffness, crowding and neighbouring sites, and a cap that bends round and binds can set a value or a trend. Each molecule is taken as a monomer, though some dimerise, as many of Al's do. The entropies and rates are those of two free molecules, so they don't give a chance of sticking to a surface. The reaction was listed by rule, so the same pair may react faster in another way, and its molecules may never have been made. A complex may be held by a cap, and needn't be the lowest. Formulas show which atoms were joined at the start, and no multiple bonds.", "method": {"program": "PySCF 2.15.1, in Gaussian basis sets with density fitting. Elements beyond Kr have scalar-relativistic core potentials, and lighter ones no relativity.", "search": "The learned potential OrbMol-v2 searched each molecule's shapes, conformers and spins. It sought the path from random guesses with the bonds half made, and by drawing the free molecules together, and followed each saddle down on both sides. Isomers of one complex are taken to interconvert freely.", "structures": "The lowest few forms of each molecule and the lowest path's saddles were relaxed in ωB97X-D3(BJ), in def2-TZVP with def2-SVP on C and H. So were that path's intermediates, and the reactants' complex and the deepest one where the potential binds them by over 34 kJ/mol, in one whole spin. That functional also gave the harmonic vibrations (by finite differences), the dipoles, the Mayer bond orders and the Hirshfeld charges, whose free atoms are spherical, spin-restricted Hartree–Fock ones.", "energies": "Single points on those structures in def2-TZVPD, with no counterpoise correction. ωB97M-V is the main method, and each molecule has the spin that is lowest in it. Open shells are unrestricted, and so is a singlet saddle, pair's complex or molecule with a partly filled d shell, where ωB97X-D3(BJ) finds that lower. Those states were tested for stability only in that functional, from which the others start. The d⁰ molecules of Cr, Ru and Os were tested too, unless a doubt says otherwise, but are taken as open shells only where all four functionals prefer that by 8 kJ/mol or more, since exact exchange favours it. Other singlet molecules are restricted and untested. r²SCAN has no exact exchange, and usually puts barriers too low. Spin–orbit coupling is left out, but for the levels of free O, OH and halogen atoms, which are from separate first-order PBE0 runs in our DFT code.", "CCSD(T)": "On restricted Hartree–Fock orbitals with a frozen core, in def2-TZVPP, plus MP2's change on going to def2-QZVPP. It isn't extrapolated to a complete basis. Transition metals' outer s and p shells, and the d shells of Ga to Br and In to I, are correlated in these valence bases with no counterpoise correction, which overbinds their saddles and complexes (by up to 26 kJ/mol, or 39%, in a few tests in MP2).", "thermal_terms": "Ideal gases at 1 bar, of rigid rotors with unscaled harmonic vibrations, each in one conformer. The entropy of modes under about 100 cm⁻¹ is damped by Grimme's formula. All the methods share these terms.", "rates": "Transition-state theory from the free reactants over each saddle, with Eckart's tunnelling. That is in series with their meeting, as hard spheres 5 Å across, and with the products' parting, by detailed balance with such a meeting (or for a single product, with its falling apart at kT/h). They're forward rates, in the limit of high pressure, with any complex in a steady state. An error of 10 kJ/mol changes one eightfold at 300 °C. The shared entropies' error can be tenfold too, and isn't in the spread."}, "known_errors": ["Against measurements on small molecules, ωB97M-V missed three of our five marks. Its reaction enthalpies are off by 7 kJ/mol on average (8%) in 27 cases with no transition metal, which passed, and by 20 (24%) in 14 with one, which missed. Its 16 rates of abstraction are off threefold on average, which passed. Its 12 other rates are off twentyfold, and their changes between like cases by 106%, which missed. The worst are its only two of transition metals: Ti(NMe2)4 with NH3 is ten million times too slow, for no known reason, and Fe(CO)4 with H2, which changes spin, 20,000 times too fast. Its 20 activation energies are off by 7 kJ/mol (42%), which missed. In that order CCSD(T), which lacks that Ti case, is off by 6%, 16%, elevenfold, eightfold and 21%. Four more cases have no calculated rate. Nearly all the rates are of silanes and germanes, and none is of Mo, W, Ru, Rh or Ir, nor of an exchange between centres, a silylation, an addition to an oxo or a transfer of O.", "In 47 random cases with a rate, most of them small, a separate search from other random starts gave one over ten times higher in 1 (2%), by 300,000 times, and over ten times lower in 2.", "DFT refines only the potential's lowest saddle for a stage, unless that fails. ", "No site's model was checked against a measurement on a surface. So a small difference between two sites may be chance."], "molecules": {"WCl5": {"spin": "doublet", "reacting_bonds": ["W–Cl 2.30 Å, order 1.10"], "charges_e": ["W +0.51"], "dipole_D": 0.77, "symmetry_number": 6}, "SiF(OSiH3)3": {"spin": "singlet", "reacting_bonds": ["Si–F 1.58 Å, order 1.22"], "charges_e": ["Si +0.63"], "dipole_D": 2.32, "symmetry_number": 3}, "WCl4F": {"spin": "doublet", "reacting_bonds": ["W–F 1.82 Å, order 1.09"], "charges_e": ["W +0.61"], "dipole_D": 0.4, "symmetry_number": 2}, "SiCl(OSiH3)3": {"spin": "singlet", "reacting_bonds": ["Si–Cl 2.06 Å, order 1.12"], "charges_e": ["Si +0.57"], "dipole_D": 0.12, "symmetry_number": 3}}, "reaction_enthalpy_at_298_K_kJ_mol": {"ωB97M-V": 26.4, "PW6B95-D3(BJ)": 36.9, "PBE0-D3(BJ)": 31.8, "r²SCAN-D4": 27.7, "CCSD(T)": 38.5, "range": "12.1 kJ/mol, 38% of their mean size", "signs": "agree"}, "of_which_zero_point_kJ_mol": -1.2, "reaction_entropy_at_298_K_J_mol_K": 17.4, "ωB97M-V_reaction_free_energy_at_1_bar_kJ_mol": {"100 °C": 20.1, "200 °C": 18.6, "300 °C": 17.2, "400 °C": 15.7}, "paths": [{"whole_spin": "doublet", "tries": 224, "path": "The lowest found. A lower one may exist.", "stages": [{"saddle_between": "the reactants' complex and the products' complex, by descents on the potential, whose saddle is like this one", "imaginary_mode_cm-1": "126i", "enthalpy_over_the_free_reactants_at_298_K_kJ_mol": {"ωB97M-V": 62.9, "PW6B95-D3(BJ)": 64.2, "PBE0-D3(BJ)": 70.4, "r²SCAN-D4": 68.9, "range": "7.5 kJ/mol, 11% of their mean size", "signs": "agree"}, "of_which_zero_point_kJ_mol": 2.4, "entropy_at_298_K_J_mol_K": -201.7, "parting": ["W–Cl 2.42 Å, order 0.68", "Si–F 1.85 Å, order 0.55"], "forming": ["W–F 2.07 Å, order 0.40", "Si–Cl 2.42 Å, order 0.53"], "charge_on_the_first_reactants_atoms_e": 0.06, "spin_on_them": 0.99, "structure_Å": "W 0.00 0.00 0.00; Cl -1.05 -2.04 -0.18; Cl 2.00 -1.16 0.71; Cl 1.26 1.91 -0.20; Cl -1.53 0.89 -1.39; Cl -0.67 0.40 2.06; F 1.06 -0.60 -1.67; Si 2.57 -1.67 -1.59; O 3.13 -0.83 -2.86; Si 2.54 0.19 -4.03; H 2.22 1.50 -3.42; H 3.61 0.34 -5.04; H 1.33 -0.39 -4.65; O 3.99 -2.11 -0.91; Si 5.54 -1.68 -1.27; H 5.92 -2.18 -2.62; H 6.41 -2.31 -0.25; H 5.69 -0.21 -1.22; O 1.72 -3.00 -1.88; Si 1.50 -4.48 -1.19; H 0.17 -4.97 -1.61; H 1.58 -4.37 0.29; H 2.56 -5.40 -1.67"}], "lowest_complexes_found": [{"what": "the reactants' complex", "enthalpy_over_the_free_reactants_at_298_K_kJ_mol": {"ωB97M-V": -44.3, "PW6B95-D3(BJ)": -47.8, "PBE0-D3(BJ)": -37.8, "r²SCAN-D4": -33.9, "range": "13.9 kJ/mol, 34% of their mean size", "signs": "agree"}, "entropy_at_298_K_J_mol_K": -205.1, "parting": ["W–Cl 2.32 Å, order 1.03", "Si–F 1.57 Å, order 1.23"], "forming": ["W–F 3.65 Å, order 0.00", "Si–Cl 3.34 Å, order 0.05"], "other_bonds_between_the_two": ["W–O 2.27 Å, order 0.27"], "charge_on_the_first_reactants_atoms_e": -0.04, "spin_on_them": 0.98}]}], "rates": {"°C": [100, 200, 300, 400], "log10_rate_constant_cm3_per_molecule_and_s": {"ωB97M-V": [-25.8, -23.7, -22.4, -21.4], "PW6B95-D3(BJ)": [-26.0, -23.9, -22.5, -21.5], "PBE0-D3(BJ)": [-26.8, -24.6, -23.0, -21.9], "r²SCAN-D4": [-26.6, -24.4, -22.9, -21.8], "range": [1.0, 0.9, 0.6, 0.5]}, "ωB97M-V_log10_chance_per_collision": [-16.1, -14.1, -12.8, -11.8], "ωB97M-V_limited_at_300_°C_by": "a saddle", "ωB97M-V_tunnelling_factor_at_the_highest_saddle": [1.0, 1.0, 1.0, 1.0]}, "doubts": ["An open 5d shell has strong spin–orbit coupling, which is left out, and can move these energies by tens of kJ/mol."], "run_times": ["search over shapes, conformers and spins, with the learned potential OrbMol-v2, 4 runs (6 to 17 atoms): 17 to 50 s each on 4 vCPUs (AMD EPYC, Intel Xeon).", "ωB97X-D3(BJ) relaxations and vibrations, and single points in four functionals, in PySCF, 4 runs (6 to 17 atoms): 846 to 2,379 s each on 16 vCPUs (AMD EPYC).", "search for a reaction's path, with the learned potential OrbMol-v2, 2 runs (23 atoms): 958 to 1,373 s each on 16 vCPUs (AMD EPYC).", "ωB97X-D3(BJ) saddle search and vibrations, and single points in four functionals, in PySCF (23 atoms): 16,990 s on 32 vCPUs (AMD EPYC).", "ωB97X-D3(BJ) relaxation of a complex, its vibrations, and single points in four functionals, in PySCF (23 atoms): 9,423 s on 32 vCPUs (AMD EPYC).", "CCSD(T) in a triple-zeta basis, and MP2 in that and a quadruple-zeta one, in PySCF, 2 runs (6 atoms): 2,682 to 5,439 s each on 16 vCPUs (AMD EPYC, Intel Xeon).", "CCSD(T) in a triple-zeta basis, and MP2 in that and a quadruple-zeta one, in PySCF, 2 runs (17 atoms): 2,468 to 2,596 s each on 32 vCPUs (AMD EPYC)."]}